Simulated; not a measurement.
{"material": "P-1 Ca₂V₂O₇(001) on P-4m2 InGaP₂(100) [zincblende (110)]", "family": "junctions of semiconductors and insulators", "design": {"substrate": "InGaP2", "film": "Ca2V2O7", "fit": 1}, "method": "One abrupt interface between two stoichiometric slabs in vacuum, at 0 K, with the film strained to the substrate. Indices are on the axes of each space group's standard setting. Each crystal was relaxed beforehand in r²SCAN+rVV10 in VASP. The learned potential PET-MAD ranked its faces and endings, and with D3 chose the arrangement, and but for magnetic metals and some other magnets set the film's thinning and inner displacements and each slab's far face, which DFT holds as they are. r²SCAN+rVV10 in our DFT code (PAW, 480 eV, dipole correction) relaxed up to 6 Å on each side of the interface, and the same atoms of each slab alone, for up to three pairs of endings. The values are those of the pair with the highest work of separation less the cost of its two cuts, which is the potential's less what the bare slabs gain in DFT. Band edges are those of the unstrained bulk crystals in HSE06, plus any spin–orbit shift from r²SCAN in VASP, lined up by the atoms' potentials in each slab's middle, and followed to the interface along any field there.", "check_against_measurements": {"summary": "The valence offsets were compared with published measurements on 103 pairs, whatever face was measured, and the conduction offsets on 40, many of them derived from measured gaps. They were 0.91 and 0.93 eV off (root mean square). Half of the valence offsets were within 0.38 eV, but 19 missed by over 1 eV, and the worst by 3.9 eV. Sorted afterwards, those with a face that is said to be made neutral by a partly filled plane, or with a warning of a field, did no better than predicting no change, and those with a gap of over 6 eV were about 1.2 eV off. The work and the dipole are unchecked. About a fifth of the library was added after this comparison: most of its magnets, ordered alloys and semimetals, every crystal of over 24 atoms, and those with Pr, Nd or a noble gas.", "properties": {"valence offset": {"bar": "missed, with a mean error in a change of 0.92 eV, against a bar of 0.35 and 1.76 for predicting no change", "least_change_taken_as_resolved": "0.95 eV"}, "conduction offset": {"bar": "missed, with a mean error in a change of 0.70 eV, against a bar of 0.35 and 1.42 for predicting no change", "least_change_taken_as_resolved": "0.95 eV"}}}, "warnings": ["Under this face, InGaP₂'s ordered cell has planes with unlike shares of In and Ga, where a random alloy's are alike. So its bare levels and the values belong to this ordering and ending, and needn't be the alloy's.", "InGaP₂ is a small ordered cell, which stands for a crystal whose mixed atoms are usually disordered. Its gap and band edges may differ from a random one's by a few tenths of an eV.", "Nothing tests how far the two crystals would react in time, or whether this interface could be grown. Other faces, endings or oxygen contents can give very different values."], "caution": "Some of these results are doubtful; see the notes after them.", "substrate": {"formula": "InGaP2", "space_group": "P-4m2", "lattice_lengths_A": [3.985, 3.985, 5.709], "face": "(100)", "cells_in_the_ending": 1, "outer_planes_before_relaxing": "InP, GaP at 2.0 Å", "on_the_relaxed_bare_face": "each element's outermost atom lies at a depth of 0.0 Å for P, 0.6 Å for In and 2.1 Å for Ga", "hse06_gap_eV": 1.78, "r2scan_rvv10_gap_without_spin_orbit_coupling_eV": 1.39, "spin_orbit_coupling_included": true, "bare_ionisation_energy_eV": 5.42, "bare_electron_affinity_eV": 3.64}, "film": {"formula": "Ca2V2O7", "space_group": "P-1", "lattice_lengths_A": [6.649, 6.915, 6.995], "face": "(001)", "cells_in_the_ending": 1, "outer_planes_before_relaxing": "O, CaO₂ at 0.5 Å, CaVO at 1.1 Å, VO at 1.8 Å", "on_the_relaxed_bare_face": "each element's outermost atom lies at a depth of 0.0 Å for O, 0.9 Å for Ca and 1.2 Å for V", "note": "The lattice lengths are the unstrained crystal's, and the bare levels the strained film's.", "hse06_gap_eV": 4.51, "r2scan_rvv10_gap_without_spin_orbit_coupling_eV": 3.19, "spin_orbit_coupling_included": false, "bare_ionisation_energy_eV": 7.82, "bare_electron_affinity_eV": 3.31}, "fit": "2 cells of Ca₂V₂O₇(001) on 4 of InGaP₂(100), with [010] along [011], in 91.0 Å² and 228 atoms; the film is strained by +2.1% and −2.3% in the plane and +0.7% along its normal", "values": {"valence_offset_eV": -3.52, "conduction_offset_eV": -0.79, "work_of_separation_J_per_m2": 0.56, "shortest_distance_across_A": 2.26, "interface_dipole_eV": -1.12, "alignment": "staggered (type II), with the lower conduction edge in Ca₂V₂O₇ and the higher valence edge in InGaP₂"}, "standard_errors": {}, "definitions": {"valence_offset_eV": "The film's valence edge less the substrate's.", "conduction_offset_eV": "The film's conduction edge less the substrate's.", "work_of_separation_J_per_m2": "The energy to part the interface into two relaxed slabs, with the film still strained.", "shortest_distance_across_A": "The shortest distance between an atom of the substrate and one of the film.", "interface_dipole_eV": "How far joining raises the film's levels against the substrate's, from where a common vacuum level puts them."}, "search": ["the learned potential PET-MAD, with D3's dispersion, relaxed 64 placings of 4 pairs of endings, and has a work of separation of 0.64 J/m² for this one", "InGaP₂ ends, before relaxing and in one cell of its face, in InP, GaP at 2.0 Å", "Ca₂V₂O₇ ends, before relaxing and in one cell of its face, in O, CaO₂ at 0.5 Å, CaVO at 1.1 Å, VO at 1.8 Å", "InGaP₂'s indices are on its ordered cell's axes, and its (100) is the (110) face of its parent zincblende"], "other_endings": ["in the same DFT with InGaP₂ ending in GaP, InP at 2.0 Å, which ranks 0.29 J/m² behind: valence offset −2.52 eV, conduction offset +0.20 eV, dipole −0.46 eV and work of separation 0.27 J/m², with a bare ionisation energy of 5.76 eV for InGaP₂ and O–P nearest across (its joined cell's furthest atom, of O, moved 0.70 Å; less sure, for next to no gap in the joined cell)", "in the same DFT with InGaP₂ ending in GaP, InP at 2.0 Å and Ca₂V₂O₇ ending in O, O₂ at 1.3 Å, V at 1.8 Å, CaVO at 2.4 Å (the cut goes through a plane of VO₂, and leaves it partly filled, with O), which ranks 0.29 J/m² behind: valence offset −2.71 eV, conduction offset +0.02 eV, dipole +0.64 eV and work of separation 0.34 J/m², with a bare ionisation energy of 5.76 eV for InGaP₂, a bare ionisation energy of 9.11 eV for Ca₂V₂O₇ and O–P nearest across (its joined cell's furthest atom, of Ga, moved 0.74 Å)"], "bonding": "shortest distance across 2.26 Å (O–In, the film's atom first); contacts within 1.17 times their covalent radii and 0.7 Å of both atoms' shortest: O–In 3.3 per nm² at 2.26–2.36 Å, Ca–P 2.2 per nm² at 2.82–3.21 Å", "structure": {"cell_A": [[3.985, 5.709, 0.0], [-11.954, 5.709, 0.0], [0.0, 0.0, 56.0]], "symbols": "Ga P In P Ga P In P Ga P In P Ga P In P Ga P In P Ga P In P Ga P In P Ga P In P Ga P In P Ga P In P Ga P In P Ga P In P Ga P In P Ga P In P Ga P In P Ga P In P Ga P In P Ga P In P Ga P In P Ga P In P Ga P In P Ga P In P Ga P In P Ga P In P O O Ca O O Ca V V O O O O O O V V Ca O O Ca O O O O Ca O O Ca V V O O O O O O V V Ca O O Ca O O O O Ca O O Ca V V O O O O O O V V Ca O O Ca O O O O Ca O O Ca V V O O O O O O V V Ca O O Ca O O O O Ca O O Ca V V O O O O O O V V Ca O O Ca O O O O Ca O O Ca V V O O O O O O V V Ca O O Ca O O", "substrate_atoms": 96, "positions_from_the_learned_potential_A": [[-5.98, 8.21, 7.69], [-7.97, 7.16, 7.0], [-7.97, 5.73, 9.14], [-5.98, 9.89, 9.31], [-5.97, 8.55, 11.28], [-7.97, 7.23, 11.22], [-7.97, 5.71, 13.24], [-5.98, 9.87, 13.24], [-5.98, 8.56, 15.24], [-7.97, 7.26, 15.24], [-7.97, 5.71, 17.23], [-5.98, 9.87, 17.23], [-5.98, 8.56, 19.22], [-7.97, 7.26, 19.22], [-7.97, 5.71, 21.21], [-5.98, 9.87, 21.21], [-5.98, 8.56, 23.2], [-7.97, 7.26, 23.2], [-7.95, 5.67, 25.19], [-6.0, 9.89, 25.13], [-6.02, 8.61, 27.12], [-7.97, 7.22, 27.16], [-8.11, 5.52, 29.03], [-6.06, 9.68, 29.16], [-2.0, 8.21, 7.69], [-3.99, 7.16, 7.0], [-3.98, 5.73, 9.14], [-5.98, 4.18, 9.31], [-1.99, 8.55, 11.28], [-3.98, 7.23, 11.22], [-3.98, 5.71, 13.24], [-5.98, 4.16, 13.24], [-1.99, 8.56, 15.24], [-3.98, 7.26, 15.24], [-3.98, 5.71, 17.23], [-5.98, 4.16, 17.23], [-1.99, 8.56, 19.22], [-3.98, 7.26, 19.22], [-3.98, 5.71, 21.21], [-5.98, 4.16, 21.21], [-1.99, 8.56, 23.2], [-3.98, 7.26, 23.2], [-3.95, 5.74, 25.22], [-5.92, 4.16, 25.19], [-5.92, 2.96, 27.27], [-3.95, 7.4, 27.12], [-3.9, 5.77, 28.99], [-5.93, 4.27, 29.22], [-9.97, 8.21, 7.69], [-0.0, 1.45, 7.0], [0.0, 0.02, 9.14], [1.99, 4.18, 9.31], [-9.96, 8.55, 11.28], [0.0, 1.52, 11.22], [0.0, 0.0, 13.24], [1.99, 4.16, 13.24], [1.99, 2.85, 15.24], [-0.0, 1.55, 15.24], [0.0, 0.0, 17.23], [1.99, 4.16, 17.23], [1.99, 2.85, 19.22], [-0.0, 1.55, 19.22], [0.0, 0.0, 21.21], [1.99, 4.16, 21.21], [1.99, 2.85, 23.2], [-0.0, 1.55, 23.2], [3.94, 5.71, 25.22], [1.95, 4.13, 25.19], [-9.97, 8.46, 27.14], [-0.06, 1.5, 27.26], [-8.1, 11.16, 29.12], [2.0, 3.75, 29.24], [-2.0, 2.5, 7.69], [-0.0, 7.16, 7.0], [0.0, 5.73, 9.14], [-1.99, 4.18, 9.31], [-1.99, 2.84, 11.28], [0.0, 7.23, 11.22], [-0.0, 5.71, 13.24], [-1.99, 4.16, 13.24], [-1.99, 2.85, 15.24], [-0.0, 7.26, 15.24], [-0.0, 5.71, 17.23], [-1.99, 4.16, 17.23], [-1.99, 2.85, 19.22], [-0.0, 7.26, 19.22], [-0.0, 5.71, 21.21], [-1.99, 4.16, 21.21], [-1.99, 2.85, 23.2], [-0.0, 7.26, 23.2], [-0.01, 5.76, 25.26], [-1.98, 4.16, 25.17], [-1.98, 2.92, 27.21], [0.04, 7.29, 27.31], [0.13, 5.39, 29.03], [-2.0, 4.14, 29.2], [-1.61, 4.14, 49.0], [0.75, 5.58, 48.36], [-2.51, 2.11, 48.14], [-4.35, 5.55, 48.48], [-0.52, 1.02, 48.18], [-3.18, 7.41, 47.81], [-0.68, 4.8, 47.8], [0.75, 1.86, 47.4], [-4.2, 3.2, 47.15], [-1.61, 5.95, 46.94], [-0.35, 3.37, 46.78], [-2.74, 1.64, 45.86], [2.44, 4.82, 45.58], [-4.74, 4.82, 45.54], [-3.81, 3.31, 45.31], [1.65, 6.08, 44.76], [-1.99, 6.21, 44.63], [-2.42, 3.95, 44.62], [-4.75, 2.48, 44.22], [-0.29, 3.12, 44.24], [0.24, 5.43, 43.99], [-1.29, 1.02, 43.62], [-4.57, 5.3, 42.64], [-2.14, 6.63, 42.26], [-5.56, 3.2, 42.06], [-1.14, 3.91, 42.07], [-3.43, 2.36, 41.62], [0.13, 5.82, 41.64], [-3.54, 5.96, 41.46], [-2.06, 3.08, 40.96], [-1.09, 1.54, 40.79], [1.62, 4.34, 40.62], [-3.08, 4.71, 40.35], [-5.59, 2.84, 39.58], [-0.32, 6.07, 39.31], [-1.6, 3.15, 39.15], [-0.63, 1.61, 38.97], [-1.15, 7.29, 38.47], [1.16, 4.58, 38.3], [0.74, 2.32, 38.31], [-1.55, 0.79, 37.86], [-3.11, 4.34, 37.87], [-2.54, 6.62, 37.68], [-4.11, 2.24, 37.29], [-1.41, 3.67, 36.31], [1.04, 4.95, 35.91], [-2.37, 1.56, 35.74], [-3.98, 5.12, 35.76], [-0.1, 0.62, 35.05], [-2.65, 7.05, 35.42], [-0.36, 4.3, 35.13], [-4.92, 4.3, 34.69], [-3.98, 2.73, 34.48], [-1.16, 5.56, 34.33], [0.16, 3.03, 34.03], [-2.38, 1.25, 33.28], [-3.39, 7.27, 33.26], [-4.43, 4.43, 32.87], [-3.47, 2.88, 32.7], [1.93, 5.75, 32.12], [-1.8, 5.93, 32.09], [-2.04, 3.61, 32.16], [-0.37, 7.78, 31.58], [0.03, 2.84, 31.63], [0.43, 5.21, 31.41], [-0.95, 0.74, 30.95], [-7.59, 6.99, 49.0], [-5.23, 8.44, 48.36], [-8.48, 4.96, 48.14], [1.63, 2.7, 48.48], [-6.5, 3.88, 48.18], [2.79, 4.55, 47.81], [-6.66, 7.65, 47.8], [-5.23, 4.72, 47.4], [-10.18, 6.05, 47.15], [-7.59, 8.8, 46.94], [-6.33, 6.22, 46.78], [-8.72, 4.49, 45.86], [-3.54, 7.67, 45.58], [1.23, 1.97, 45.54], [-9.79, 6.16, 45.31], [-4.32, 8.94, 44.76], [-7.96, 9.07, 44.63], [-8.4, 6.8, 44.62], [-10.73, 5.33, 44.22], [-6.27, 5.97, 44.24], [-5.73, 8.28, 43.99], [-7.26, 3.87, 43.62], [1.41, 2.45, 42.64], [-8.12, 9.49, 42.26], [-11.53, 6.05, 42.06], [-7.12, 6.76, 42.07], [-9.41, 5.22, 41.62], [-5.85, 8.68, 41.64], [-9.52, 8.82, 41.46], [-8.04, 5.93, 40.96], [-7.07, 4.39, 40.79], [-4.36, 7.19, 40.62], [-9.05, 7.57, 40.35], [-11.57, 5.69, 39.58], [-6.3, 8.92, 39.31], [-7.58, 6.01, 39.15], [-6.6, 4.47, 38.97], [-7.12, 10.15, 38.47], [-4.81, 7.43, 38.3], [-5.24, 5.18, 38.31], [-7.53, 3.64, 37.86], [-9.09, 7.2, 37.87], [-8.52, 9.48, 37.68], [-10.08, 5.1, 37.29], [-7.38, 6.53, 36.31], [-5.01, 7.87, 35.88], [-8.38, 4.45, 35.83], [-9.85, 7.84, 35.65], [-6.29, 3.59, 35.34], [-8.71, 9.86, 35.31], [-6.41, 7.19, 35.12], [-10.72, 7.13, 34.44], [-9.56, 5.57, 34.15], [-7.27, 8.39, 34.27], [-6.06, 5.82, 34.11], [-8.17, 4.03, 32.3], [2.61, 4.44, 32.92], [-10.18, 7.31, 32.63], [-9.43, 5.54, 32.36], [-4.22, 7.97, 31.97], [-7.96, 8.5, 31.99], [-8.32, 6.32, 31.16], [-6.75, 10.51, 31.77], [-6.26, 5.27, 31.87], [-5.82, 7.52, 31.92], [-3.45, 7.13, 30.67]], "relaxed_positions_A": [[-5.98, 8.21, 7.69], [-7.97, 7.16, 7.0], [-7.97, 5.73, 9.14], [-5.98, 9.89, 9.31], [-5.97, 8.55, 11.28], [-7.97, 7.23, 11.22], [-7.97, 5.71, 13.24], [-5.98, 9.87, 13.24], [-5.98, 8.56, 15.24], [-7.97, 7.26, 15.24], [-7.97, 5.71, 17.23], [-5.98, 9.87, 17.23], [-5.98, 8.56, 19.22], [-7.97, 7.26, 19.22], [-7.97, 5.71, 21.21], [-5.98, 9.87, 21.21], [-5.98, 8.56, 23.2], [-7.97, 7.26, 23.2], [-7.95, 5.67, 25.17], [-6.0, 9.88, 25.15], [-6.02, 8.59, 27.12], [-7.97, 7.2, 27.17], [-8.11, 5.49, 29.0], [-6.06, 9.63, 29.18], [-2.0, 8.21, 7.69], [-3.99, 7.16, 7.0], [-3.98, 5.73, 9.14], [-5.98, 4.18, 9.31], [-1.99, 8.55, 11.28], [-3.98, 7.23, 11.22], [-3.98, 5.71, 13.24], [-5.98, 4.16, 13.24], [-1.99, 8.56, 15.24], [-3.98, 7.26, 15.24], [-3.98, 5.71, 17.23], [-5.98, 4.16, 17.23], [-1.99, 8.56, 19.22], [-3.98, 7.26, 19.22], [-3.98, 5.71, 21.21], [-5.98, 4.16, 21.21], [-1.99, 8.56, 23.2], [-3.98, 7.26, 23.2], [-3.95, 5.73, 25.2], [-5.93, 4.16, 25.2], [-5.93, 2.95, 27.27], [-3.95, 7.38, 27.14], [-3.91, 5.72, 28.98], [-5.93, 4.22, 29.29], [-9.97, 8.21, 7.69], [-0.0, 1.45, 7.0], [0.0, 0.02, 9.14], [1.99, 4.18, 9.31], [-9.96, 8.55, 11.28], [0.0, 1.52, 11.22], [0.0, 0.0, 13.24], [1.99, 4.16, 13.24], [1.99, 2.85, 15.24], [0.0, 1.55, 15.24], [0.0, 0.0, 17.23], [1.99, 4.16, 17.23], [1.99, 2.85, 19.22], [0.0, 1.55, 19.22], [0.0, 0.0, 21.21], [1.99, 4.16, 21.21], [1.99, 2.85, 23.2], [0.0, 1.55, 23.2], [3.94, 5.7, 25.21], [1.96, 4.14, 25.21], [-9.97, 8.46, 27.15], [-0.06, 1.5, 27.26], [-8.09, 11.14, 29.08], [2.0, 3.74, 29.26], [-2.0, 2.5, 7.69], [-0.0, 7.16, 7.0], [0.0, 5.73, 9.14], [-1.99, 4.18, 9.31], [-1.99, 2.84, 11.28], [0.0, 7.23, 11.22], [0.0, 5.71, 13.24], [-1.99, 4.16, 13.24], [-1.99, 2.85, 15.24], [0.0, 7.26, 15.24], [0.0, 5.71, 17.23], [-1.99, 4.16, 17.23], [-1.99, 2.85, 19.22], [0.0, 7.26, 19.22], [0.0, 5.71, 21.21], [-1.99, 4.16, 21.21], [-1.99, 2.85, 23.2], [0.0, 7.26, 23.2], [-0.0, 5.76, 25.25], [-1.97, 4.17, 25.19], [-1.97, 2.93, 27.21], [0.04, 7.3, 27.31], [0.14, 5.4, 28.97], [-1.98, 4.12, 29.24], [-1.62, 4.16, 49.0], [0.74, 5.61, 48.37], [-2.51, 2.13, 48.14], [-4.36, 5.58, 48.49], [-0.53, 1.05, 48.18], [-3.19, 7.43, 47.81], [-0.69, 4.82, 47.8], [0.74, 1.88, 47.4], [-4.21, 3.22, 47.15], [-1.62, 5.97, 46.94], [-0.36, 3.39, 46.78], [-2.75, 1.66, 45.86], [2.43, 4.84, 45.58], [-4.75, 4.85, 45.54], [-3.82, 3.33, 45.31], [1.64, 6.11, 44.77], [-2.0, 6.24, 44.63], [-2.43, 3.97, 44.62], [-4.76, 2.5, 44.22], [-0.3, 3.14, 44.24], [0.24, 5.45, 44.0], [-1.29, 1.04, 43.62], [-4.57, 5.33, 42.64], [-2.15, 6.66, 42.26], [-5.56, 3.22, 42.06], [-1.15, 3.93, 42.07], [-3.44, 2.39, 41.62], [0.12, 5.85, 41.64], [-3.55, 5.99, 41.46], [-2.07, 3.1, 40.96], [-1.1, 1.56, 40.79], [1.61, 4.36, 40.62], [-3.09, 4.74, 40.35], [-5.6, 2.86, 39.58], [-0.33, 6.09, 39.31], [-1.61, 3.18, 39.15], [-0.64, 1.64, 38.97], [-1.15, 7.32, 38.47], [1.15, 4.6, 38.3], [0.73, 2.35, 38.31], [-1.56, 0.81, 37.86], [-3.12, 4.37, 37.87], [-2.55, 6.65, 37.68], [-4.11, 2.27, 37.29], [-1.41, 3.7, 36.31], [1.04, 4.98, 35.93], [-2.32, 1.57, 35.71], [-3.98, 5.12, 35.77], [-0.13, 0.63, 35.08], [-2.67, 7.04, 35.38], [-0.36, 4.32, 35.13], [-4.91, 4.26, 34.7], [-3.98, 2.72, 34.53], [-1.16, 5.58, 34.32], [0.14, 3.06, 34.05], [-2.39, 1.25, 33.32], [-3.37, 7.28, 33.24], [-4.49, 4.38, 32.89], [-3.45, 2.85, 32.72], [1.93, 5.75, 32.14], [-1.79, 5.95, 32.02], [-2.06, 3.64, 32.21], [-0.31, 7.76, 31.56], [0.0, 2.84, 31.6], [0.44, 5.19, 31.47], [-0.98, 0.74, 30.98], [-7.6, 7.02, 49.0], [-5.23, 8.46, 48.37], [-8.49, 4.99, 48.14], [1.62, 2.72, 48.49], [-6.51, 3.9, 48.18], [2.79, 4.58, 47.81], [-6.67, 7.68, 47.8], [-5.24, 4.74, 47.4], [-10.18, 6.08, 47.15], [-7.6, 8.83, 46.94], [-6.34, 6.25, 46.78], [-8.72, 4.52, 45.86], [-3.54, 7.7, 45.58], [1.23, 1.99, 45.54], [-9.8, 6.19, 45.31], [-4.33, 8.96, 44.77], [-7.97, 9.09, 44.63], [-8.41, 6.83, 44.62], [-10.73, 5.35, 44.22], [-6.28, 6.0, 44.24], [-5.74, 8.31, 44.0], [-7.27, 3.9, 43.62], [1.4, 2.47, 42.64], [-8.13, 9.51, 42.26], [-11.54, 6.08, 42.06], [-7.13, 6.78, 42.07], [-9.42, 5.24, 41.62], [-5.85, 8.7, 41.64], [-9.52, 8.84, 41.46], [-8.05, 5.96, 40.96], [-7.07, 4.42, 40.79], [-4.36, 7.22, 40.62], [-9.06, 7.59, 40.35], [-11.58, 5.72, 39.58], [-6.31, 8.95, 39.31], [-7.58, 6.03, 39.15], [-6.61, 4.49, 38.97], [-7.13, 10.17, 38.47], [-4.82, 7.46, 38.3], [-5.24, 5.2, 38.31], [-7.54, 3.67, 37.86], [-9.1, 7.22, 37.87], [-8.53, 9.5, 37.68], [-10.09, 5.12, 37.29], [-7.39, 6.55, 36.31], [-5.01, 7.89, 35.9], [-8.36, 4.46, 35.78], [-9.86, 7.85, 35.67], [-6.31, 3.58, 35.34], [-8.74, 9.86, 35.25], [-6.41, 7.21, 35.12], [-10.71, 7.08, 34.47], [-9.61, 5.57, 34.2], [-7.27, 8.4, 34.26], [-6.07, 5.84, 34.12], [-8.17, 4.07, 32.36], [2.66, 4.45, 32.94], [-10.21, 7.32, 32.68], [-9.43, 5.58, 32.36], [-4.21, 8.0, 31.97], [-7.94, 8.56, 31.9], [-8.33, 6.35, 31.19], [-6.72, 10.56, 31.71], [-6.27, 5.31, 31.87], [-5.81, 7.54, 31.97], [-3.46, 7.14, 30.67]], "largest_force_eV_per_A": 0.035}, "notes_on_the_results": {"warnings": ["The joined cell has rearranged, moving an atom of O in Ca₂V₂O₇ by 2.1 Å, and another search could end elsewhere."]}, "run_times": ["structure search with the learned potential PET-MAD and D3 (228 atoms): 870 s on 16 vCPUs (AMD EPYC).", "r²SCAN+rVV10 potentials and edges of a bulk crystal in our DFT code, 2 runs (4 to 22 atoms): 5 to 8 s each on 16 vCPUs (AMD EPYC).", "HSE06 band edges of a bulk crystal in our DFT code (4 atoms): 8 s on 16 vCPUs (AMD EPYC).", "HSE06 band edges of a bulk crystal in our DFT code (22 atoms): 12 s on 60 vCPUs (AMD EPYC).", "r²SCAN+rVV10 relaxation of a slab in our DFT code, 7 runs (96 to 228 atoms): 73 to 2,243 s each on 16 vCPUs (AMD EPYC).", "r²SCAN+rVV10 single point of a slab in our DFT code, 7 runs (96 to 228 atoms): 65 to 476 s each on 16 vCPUs (AMD EPYC, Intel Xeon)."]}